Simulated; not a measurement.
{"material": "amorphous Sr₅₀Si₃₈Ta₁₂ oxide", "family": "silicate, aluminate and oxynitride glasses", "design": {"Al": 0, "Mg": 0, "Sr": 50, "La": 0, "Y": 0, "Sc": 0, "Ta": 12, "Ti": 0, "nitrogen": 0}, "nominal_atomic_percent": {"Sr": 19.53, "Si": 14.84, "Ta": 4.69, "O": 60.94}, "method": "One small cell of this glass, which a learned potential quenched from the melt. r²SCAN in the DFT code relaxed the atoms without spin, in a cell whose volume the potential had set, and HSE06 was run on the result. A gap lies between a cell's highest filled and lowest empty levels at Γ, so tail and defect states count. The formation energy is from the elements' crystals and O₂ and N₂ molecules, with no correction. The quench is many orders of magnitude faster than any real melt's, and the glass has no hydrogen or pores, so a deposited film may be denser or lighter. This composition may crystallise or unmix when it is really melted.", "check_against_measurements": "None of these values has been checked against measurements.", "atoms_in_the_cell": {"O": 50, "Si": 12, "Sr": 16, "Ta": 4}, "shows_crystalline_order": false, "formation_energy_ev_per_atom": -3.18, "r2scan_gap_ev": 4.344, "hse06_gap_ev": 5.442, "relaxation": {"converged": true, "steps": 16, "energy_change_ev": -0.215, "largest_force_left_ev_per_angstrom": 0.038}, "structure_from_the_learned_potential": {"cubic_cell_side_angstrom": 10.791, "positions_angstrom": {"O": [[7.975, 10.519, 10.36], [6.115, 3.429, 8.575], [3.642, 8.069, 3.674], [4.533, 1.205, 5.155], [4.094, 5.232, 8.604], [10.26, 7.029, 7.054], [6.124, 6.66, 4.495], [10.005, 0.131, 3.218], [10.704, 1.94, 7.765], [6.831, 4.178, 3.925], [9.132, 3.447, 9.151], [5.854, 5.83, 1.947], [1.8, 6.064, 6.097], [2.313, 3.927, 1.156], [0.925, 5.93, 2.087], [3.272, 10.717, 0.554], [1.466, 5.683, 10.207], [1.756, 9.815, 2.894], [2.719, 2.872, 6.104], [1.743, 9.316, 9.607], [7.954, 9.73, 2.245], [9.851, 8.897, 0.568], [4.987, 10.318, 2.774], [10.472, 9.003, 5.311], [7.71, 0.43, 4.502], [4.349, 9.571, 9.136], [8.563, 6.329, 2.235], [8.651, 3.072, 6.491], [8.033, 8.198, 6.234], [6.358, 5.94, 7.504], [4.359, 8.788, 6.583], [10.708, 4.573, 7.321], [4.285, 4.816, 3.875], [10.285, 5.562, 4.828], [8.998, 5.999, 10.157], [2.243, 2.05, 9.767], [4.685, 2.367, 0.702], [10.496, 4.06, 0.567], [7.321, 8.075, 0.284], [7.914, 1.653, 2.147], [7.921, 4.135, 0.614], [0.209, 2.507, 3.799], [3.208, 0.316, 7.179], [2.818, 1.814, 2.756], [5.958, 10.712, 7.496], [0.914, 1.232, 1.175], [6.12, 5.72, 10.108], [3.589, 8.298, 0.608], [9.704, 9.436, 7.887], [1.81, 0.581, 5.03]], "Si": [[9.768, 3.227, 7.625], [3.072, 1.339, 5.824], [8.375, 0.371, 3.009], [5.718, 4.999, 8.661], [5.764, 5.38, 3.559], [3.176, 9.478, 10.267], [8.31, 9.377, 0.659], [9.198, 4.422, 10.434], [9.586, 8.492, 6.566], [4.463, 10.098, 7.551], [1.076, 4.971, 0.814], [0.227, 5.805, 6.227]], "Sr": [[4.282, 6.308, 6.151], [0.093, 0.392, 9.708], [3.897, 5.834, 0.298], [6.9, 1.977, 10.503], [9.074, 3.858, 2.94], [5.386, 2.05, 3.09], [2.119, 8.951, 5.447], [7.93, 5.688, 5.787], [10.34, 7.894, 2.871], [6.388, 2.096, 6.513], [0.066, 7.58, 9.522], [2.17, 3.843, 8.213], [6.184, 9.176, 4.72], [7.122, 8.808, 8.559], [9.979, 0.741, 5.744], [1.981, 4.277, 3.963]], "Ta": [[7.409, 6.194, 0.799], [3.528, 9.321, 2.338], [2.853, 1.998, 0.703], [1.045, 0.999, 3.053]]}}, "structure_relaxed_by_dft": {"cubic_cell_side_angstrom": 10.791, "positions_angstrom": {"O": [[8.106, 10.576, 10.406], [5.921, 3.203, 8.85], [3.567, 7.985, 3.662], [4.538, 1.222, 5.199], [4.037, 5.159, 8.643], [10.319, 7.054, 7.124], [6.115, 6.709, 4.441], [10.024, 0.177, 3.26], [10.702, 1.984, 7.818], [6.903, 4.262, 3.806], [8.986, 3.543, 9.014], [5.869, 5.875, 1.856], [1.8, 6.077, 6.063], [2.302, 3.9, 1.08], [0.725, 5.704, 2.125], [3.27, 10.73, 0.614], [1.487, 5.765, 10.274], [1.789, 9.848, 2.935], [2.738, 2.896, 6.146], [1.781, 9.362, 9.595], [7.98, 9.76, 2.253], [9.926, 8.904, 0.638], [4.936, 10.271, 2.845], [10.437, 8.976, 5.335], [7.728, 0.388, 4.534], [4.391, 9.653, 9.161], [8.533, 6.371, 2.151], [8.662, 3.0, 6.417], [8.023, 8.156, 6.351], [6.19, 5.188, 7.186], [4.333, 8.773, 6.628], [10.7, 4.56, 7.249], [4.339, 4.816, 3.809], [10.248, 5.662, 4.827], [9.042, 6.043, 10.121], [2.296, 1.959, 9.787], [4.69, 2.388, 0.814], [10.519, 3.979, 0.335], [7.392, 8.133, 0.241], [7.933, 1.67, 2.212], [7.938, 4.184, 0.57], [0.243, 2.567, 3.779], [3.199, 0.318, 7.192], [2.81, 1.857, 2.817], [5.947, 10.727, 7.419], [0.908, 1.258, 1.205], [6.206, 5.748, 9.891], [3.586, 8.305, 0.575], [9.701, 9.489, 7.89], [1.78, 0.634, 5.071]], "Si": [[9.742, 3.238, 7.571], [3.068, 1.357, 5.848], [8.396, 0.379, 3.056], [5.629, 4.778, 8.651], [5.796, 5.429, 3.489], [3.199, 9.533, 10.282], [8.4, 9.406, 0.694], [9.174, 4.449, 10.332], [9.589, 8.482, 6.616], [4.457, 10.111, 7.554], [1.038, 4.909, 0.77], [0.223, 5.841, 6.222]], "Sr": [[4.258, 6.247, 6.122], [0.152, 0.427, 9.753], [3.912, 5.823, 0.236], [6.881, 1.964, 10.665], [9.159, 3.908, 2.853], [5.4, 2.084, 3.164], [2.107, 8.998, 5.451], [7.914, 5.687, 5.72], [10.362, 7.831, 2.913], [6.295, 2.281, 6.628], [0.117, 7.622, 9.568], [2.113, 3.751, 8.266], [6.165, 9.232, 4.785], [7.22, 9.048, 8.609], [9.967, 0.747, 5.788], [2.026, 4.269, 3.949]], "Ta": [[7.416, 6.239, 0.713], [3.514, 9.265, 2.354], [2.877, 1.984, 0.734], [1.053, 1.037, 3.069]]}}, "run_times": ["a learned potential's quench at 7 K/ps in LAMMPS, 4 melts to a run, 4 runs (399 to 403 atoms): 3,235 to 4,388 s each on 4 vCPUs (AMD EPYC).", "a learned potential's quench of 6 small cells in LAMMPS (82 atoms): 163 s on 4 vCPUs (AMD EPYC).", "r²SCAN relaxation, 6 runs (82 atoms): 49 to 157 s each on 16 vCPUs (AMD EPYC, Intel Xeon).", "r²SCAN single point, 6 runs (82 atoms): 6 to 30 s each on 16 vCPUs (AMD EPYC, Intel Xeon).", "HSE06 single point, 6 runs (82 atoms): 15 to 59 s each on 16 vCPUs (AMD EPYC, Intel Xeon)."]}